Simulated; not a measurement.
{"formula": "Ag2Cr3SbS8", "space_group": "R-3m", "property": "magnetic ground state among collinear orders", "method": {"name": "r²SCAN", "program": "dft", "known_error": "On insulators without a U in our tests, it told rightly whether a magnet has a net moment or is an antiferromagnet in 124 of 135, missed measured ordered moments by 0.4 μB on average, and gave an order to 9 of 22 that really have none. Its competing phases and elements may have used one too. Put on one zero, their energies agreed within 0.13 meV per atom in nine of ten, but about one magnetic run in fifty ended in another state."}, "notes": ["The moments are spins alone, and a site's is that within a sphere whose radius is about 0.4 of its atom's shortest bond.", "A label such as S1 counts that element's sites, in the structure's order.", "The values with spin–orbit coupling rest on a further run, with no atom moved and the spins started along c. All the others leave it out."], "caution": "Some of these results are doubtful; see the notes after them.", "structure": {"cell": {"a": 7.252, "c": 18.098}, "sites": [["Ag", "6c", 0, 0, 0.3672], ["Cr", "9d", 0.5, 0, 0.5], ["Sb", "3a", 0, 0, 0], ["S", "6c", 0, 0, 0.2333], ["S", "18h", 0.1538, 0.8462, 0.0916]], "relaxed_in": "r²SCAN", "starting_structure": "a guess, made by putting other elements into another crystal's structure, and relaxing or resizing it with learned potentials"}, "values": {"magnetic_order": "antiferromagnetic", "kind_of_order_is_decided_in_this_method": true, "net_moment_μB_per_formula_unit": 0.0, "site_moments_μB": {"Cr": [2.75, -2.75], "S1": [0.07, -0.07], "S2": [0.07, -0.07]}, "with_spin_orbit": {"sizes_of_spin_moments_μB": {"Cr": 2.74}}, "without_it_on_the_same_k_points": {"sizes_of_spin_moments_μB": {"Cr": 2.75}}, "list_of_orders": [{"order": "the ground state's order (spins opposed in none of the Cr–Cr pairs at 3.62 Å, none at 6.27 Å and all at 6.41 Å)", "energy_meV_per_magnetic_atom": -11.5}, {"order": "parallel spins", "energy_meV_per_magnetic_atom": 0}, {"order": "spins opposed in 1/3 of the Cr–Cr pairs at 3.62 Å, 2/3 at 6.27 Å and 1/3 at 6.41 Å", "energy_meV_per_magnetic_atom": 9.2}, {"order": "spins opposed in 2/3 of the Cr–Cr pairs at 3.62 Å, 1/3 at 6.27 Å and 2/3 at 6.41 Å", "energy_meV_per_magnetic_atom": 18.5}]}, "ground_state": {"method": "r²SCAN", "program": "dft", "energy_above_hull_meV_per_atom": 0}, "notes_on_the_results": {"notes": ["By their coarse meshes of k-points, the list's energies can be several meV off.", "Spins are parallel out to 6.28 Å, and opposed in all of the Cr–Cr pairs at 6.39 Å and in none at 7.25 Å. The spins form alternating (001) layers, 6.0 Å apart.", "This is the lowest state found from eight collinear starts. The list's distances and energies, per Cr, are from rougher runs with fewer k-points, on the structure relaxed from parallel spins. With the two compared states relaxed and with the full k-points, this state lies 13.5 meV per Cr below parallel spins. The list leaves out further states, from +22 up.", "The ground state's band edges weren't searched for again with spin–orbit coupling, so its gap with that may be too wide.", "Calculated moments can open a gap as narrow as this crystal's in one that is really a metal, as r²SCAN's do in TaSe₂, though a real gap may also be wider."]}}